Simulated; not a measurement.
{"material": "Fm-3m Rh(110) on I4₁/amd TbPO₄(100)", "family": "metals on semiconductors and insulators", "design": {"substrate": "TbPO4", "film": "Rh", "fit": 1}, "method": "One abrupt interface between two stoichiometric slabs in vacuum, at 0 K, with the film strained to the substrate. Indices are on the axes of each space group's standard setting. Each crystal was relaxed beforehand in r²SCAN+rVV10 in VASP. The learned potential PET-MAD ranked its faces and endings, and with D3 chose the arrangement, and but for magnetic metals and some other magnets set the film's thinning and inner displacements and each slab's far face, which DFT holds as they are. r²SCAN+rVV10 in our DFT code (PAW, 480 eV, dipole correction) relaxed up to 6 Å on each side of the interface, and the same atoms of each slab alone, for up to three pairs of endings. The values are those of the pair with the highest work of separation less the cost of its two cuts, which is the potential's less what the bare slabs gain in DFT. Band edges are those of the unstrained bulk crystals in HSE06, plus any spin–orbit shift from r²SCAN in VASP, lined up by the atoms' potentials in each slab's middle, and followed to the interface along any field there.", "check_against_measurements": {"summary": "The barriers were compared with published measurements on 249 pairs, whatever face was measured and with a pair's two barriers related by its measured gap, and were 0.45 eV off for electrons and 0.53 for holes (root mean square), with the largest misses on wide gaps. Their differences between two substrates under one metal beat predicting none, though for electrons only narrowly without the gaps of over 5 eV, but those between two metals on one substrate didn't: they were 0.44 eV off against 0.38, though 70% of those measured at 0.2 eV or more had the right sign. The works were compared with those of 62 pairs, mostly from liquid drops on ceramics or glass and then raised by 28% (the median by which the solid metals' calculated surface energies exceed their liquids' measured surface tensions), and were 0.76 J/m² too high on average, most of all on nitrides, SiC and diamond, and their differences were worse than predicting none (1.04 against 0.54 J/m²). The dipole is unchecked. Where two metals' barriers were calculated to differ by 0.65 eV or more, the measured difference was typically a third of that, so a ranking of metals is the calculation's, and may not hold in real contacts. The 25 electron barriers that were calculated at 0.6 eV or less, with 1.5 eV or more for holes, were 0.5 eV too low on average. About a fifth of the library was added after this comparison: most of its magnets, ordered alloys and semimetals, every crystal of over 24 atoms, and those with Pr, Nd or a noble gas. Eleven electron barriers with those metals, seven of them Cr's, were then 0.77 eV off, or 0.43 without Cr on BN, which was 2.2 eV too low. Three more were stopped unfinished.", "properties": {"electron barrier": {"bar": "missed, with an error in a change of substrate of 0.63 eV, against a bar of 0.40 and 1.31 for predicting no change", "least_change_taken_as_resolved": "0.65 eV"}, "hole barrier": {"bar": "missed, with an error in a change of substrate of 0.80 eV, against a bar of 0.40 and 1.71 for predicting no change", "least_change_taken_as_resolved": "0.8 eV"}}, "failed": {"a barrier's change between two metals on one substrate": "an error of 0.44 eV, against a bar of 0.40 and 0.38 for predicting no change", "work of separation": "an error in a change of 1.04 J/m², against a bar of 0.45 and 0.54 for predicting no change"}}, "known_limit": "Against measurements of liquid metals on crystals with a gap, this method's works of separation did worse than predicting no change. They are those of ideal, clean faces, and can be many times the measured ones, above all on diamond, SiC and nitrides. Where our DFT code holds a lanthanide's 4f shell in the core, it uses pslibrary's PAW files with an added f projector. That projector was set by agreement with VASP, so a repeat in VASP isn't wholly independent.", "warnings": ["The 4f electrons of Tb are held in the core, as for a trivalent atom, by pslibrary's PAW files with an added f projector that was set by agreement with VASP.", "Nothing tests how far the two crystals would react in time, or whether this interface could be grown. Other faces, endings or oxygen contents can give very different values."], "substrate": {"formula": "TbPO4", "space_group": "I4_1/amd", "lattice_lengths_A": [6.882, 6.882, 6.04], "face": "(100)", "cells_in_the_ending": 1, "outer_planes_before_relaxing": "O₂, Tb₂P₂O₄ at 1.2 Å, O₂ at 2.4 Å", "on_the_relaxed_bare_face": "each element's outermost atom lies at a depth of 0.0 Å for O, 1.1 Å for P and 1.2 Å for Tb", "hse06_gap_eV": 7.91, "r2scan_rvv10_gap_without_spin_orbit_coupling_eV": 6.7, "spin_orbit_coupling_included": true, "bare_ionisation_energy_eV": 8.78, "bare_electron_affinity_eV": 0.87}, "film": {"formula": "Rh", "space_group": "Fm-3m", "lattice_lengths_A": [3.795, 3.795, 3.795], "face": "(110)", "cells_in_the_ending": 1, "outer_planes_before_relaxing": "Rh, Rh at 1.3 Å, Rh at 2.7 Å", "note": "The lattice lengths are the unstrained crystal's, and the bare levels the strained film's.", "bare_work_function_eV": 4.55}, "fit": "8 cells of Rh(110) on 2 of TbPO₄(100), with [1-12] along [01-1], in 83.1 Å² and 216 atoms; the film is strained by +4.3% and −2.1% in the plane and −0.4% along its normal", "values": {"electron_barrier_eV": 3.71, "hole_barrier_eV": 4.2, "work_of_separation_J_per_m2": 1.01, "shortest_distance_across_A": 2.07, "interface_dipole_eV": -0.03}, "standard_errors": {}, "definitions": {"electron_barrier_eV": "The substrate's conduction edge less the Fermi level.", "hole_barrier_eV": "The Fermi level less the substrate's valence edge.", "work_of_separation_J_per_m2": "The energy to part the interface into two relaxed slabs, with the film still strained.", "shortest_distance_across_A": "The shortest distance between an atom of the substrate and one of the film.", "interface_dipole_eV": "How far joining raises the film's levels against the substrate's, from where a common vacuum level puts them."}, "search": ["the learned potential PET-MAD, with D3's dispersion, relaxed 32 placings, and has a work of separation of 0.97 J/m² for this one", "TbPO₄ ends, before relaxing and in one cell of its face, in O₂, Tb₂P₂O₄ at 1.2 Å, O₂ at 2.4 Å", "the potential has no spin, and was given Y in place of Tb"], "other_endings": [], "bonding": "shortest distance across 2.07 Å (Rh–O, the film's atom first); contacts within 1.17 times their covalent radii and 0.7 Å of both atoms' shortest: Rh–O 4.8 per nm² at 2.07–2.37 Å, Rh–Tb 4.8 per nm² at 3.20–3.41 Å", "structure": {"cell_A": [[6.04, 6.882, 0.0], [-6.04, 6.882, 0.0], [0.0, 0.0, 46.08]], "symbols": "O O Tb Tb P P O O O O O O O O Tb Tb P P O O O O O O O O Tb Tb P P O O O O O O O O Tb Tb P P O O O O O O O O Tb Tb P P O O O O O O O O Tb Tb P P O O O O O O O O Tb Tb P P O O O O O O O O Tb Tb P P O O O O O O O O Tb Tb P P O O O O O O O O Tb Tb P P O O O O O O O O Tb Tb P P O O O O O O O O Tb Tb P P O O O O O O Rh Rh Rh Rh Rh Rh Rh Rh Rh Rh Rh Rh Rh Rh Rh Rh Rh Rh Rh Rh Rh Rh Rh Rh Rh Rh Rh Rh Rh Rh Rh Rh Rh Rh Rh Rh Rh Rh Rh Rh Rh Rh Rh Rh Rh Rh Rh Rh Rh Rh Rh Rh Rh Rh Rh Rh Rh Rh Rh Rh Rh Rh Rh Rh Rh Rh Rh Rh Rh Rh Rh Rh", "substrate_atoms": 144, "positions_from_the_learned_potential_A": [[-0.99, 10.32, 7.12], [-0.52, 6.88, 7.12], [1.41, 6.88, 8.36], [-2.92, 10.32, 8.36], [0.02, 3.44, 8.24], [-1.53, 6.88, 8.24], [1.03, 2.25, 8.23], [-2.54, 8.07, 8.23], [1.02, 4.63, 8.23], [3.5, 5.69, 8.23], [-0.64, 6.88, 9.53], [-0.87, 10.32, 9.53], [2.04, 6.88, 10.54], [2.49, 3.44, 10.54], [-1.49, 10.32, 11.74], [6.02, 6.88, 11.74], [-3.03, 6.88, 11.74], [1.52, 3.44, 11.74], [3.97, 5.68, 11.75], [0.56, 4.65, 11.75], [-2.07, 8.09, 11.74], [0.56, 2.23, 11.74], [2.47, 3.44, 12.95], [2.06, 6.88, 12.95], [-0.96, 10.32, 13.98], [-0.55, 6.88, 13.98], [-4.53, 6.88, 15.19], [3.02, 3.44, 15.19], [0.0, 3.44, 15.19], [-1.51, 6.88, 15.19], [0.96, 2.24, 15.19], [-2.47, 8.09, 15.19], [0.96, 4.65, 15.19], [3.57, 5.68, 15.19], [-0.55, 6.88, 16.39], [-0.96, 10.32, 16.39], [-3.98, 6.88, 17.42], [2.47, 3.44, 17.42], [-1.51, 10.32, 18.63], [0.0, 0.0, 18.63], [-3.02, 6.88, 18.63], [1.51, 3.44, 18.63], [3.98, 5.68, 18.63], [0.55, 4.65, 18.63], [-2.06, 8.09, 18.63], [0.55, 2.24, 18.63], [2.47, 3.44, 19.83], [2.06, 6.88, 19.83], [-0.96, 10.32, 20.86], [-0.55, 6.88, 20.86], [-4.52, 6.88, 22.03], [3.02, 3.44, 22.03], [-0.0, 3.44, 22.07], [-1.51, 6.89, 22.07], [0.96, 2.23, 22.08], [-2.47, 8.09, 22.08], [0.95, 4.64, 22.08], [3.58, 5.68, 22.07], [-0.55, 6.89, 23.29], [-0.97, 10.33, 23.28], [-3.93, 6.88, 24.3], [2.44, 3.42, 24.28], [-1.57, 10.32, 25.48], [-5.98, 6.87, 25.47], [-3.01, 6.85, 25.54], [1.49, 3.47, 25.49], [4.04, 5.68, 25.47], [0.5, 4.65, 25.46], [-2.06, 8.07, 25.61], [0.55, 2.24, 25.55], [2.47, 3.56, 26.66], [2.07, 6.89, 26.58], [-0.99, 3.44, 7.12], [5.52, 6.88, 7.12], [-4.63, 6.88, 8.36], [-2.92, 3.44, 8.36], [0.02, 10.32, 8.24], [4.51, 6.88, 8.24], [1.03, 9.14, 8.23], [3.5, 8.07, 8.23], [1.02, 11.51, 8.23], [-2.54, 5.69, 8.23], [5.4, 6.88, 9.53], [-0.87, 3.44, 9.53], [-4.0, 6.88, 10.54], [2.49, 10.33, 10.54], [-1.49, 3.44, 11.74], [-0.02, 6.88, 11.74], [3.01, 6.88, 11.74], [1.52, 10.32, 11.74], [-2.07, 5.68, 11.75], [0.56, 11.53, 11.75], [3.97, 8.09, 11.74], [0.56, 9.12, 11.74], [2.47, 10.32, 12.95], [-3.98, 6.88, 12.95], [-0.96, 3.44, 13.98], [5.49, 6.88, 13.98], [1.51, 6.88, 15.19], [-3.02, 3.44, 15.19], [0.0, 10.32, 15.19], [4.53, 6.88, 15.19], [0.96, 9.12, 15.19], [3.57, 8.09, 15.19], [0.96, 11.53, 15.19], [-2.47, 5.68, 15.19], [5.49, 6.88, 16.39], [-0.96, 3.44, 16.39], [2.06, 6.88, 17.42], [2.47, 10.32, 17.42], [-1.51, 3.44, 18.63], [0.0, 6.88, 18.63], [3.02, 6.88, 18.63], [1.51, 10.32, 18.63], [-2.06, 5.68, 18.63], [0.55, 11.53, 18.63], [3.98, 8.09, 18.63], [0.55, 9.12, 18.63], [2.47, 10.32, 19.83], [-3.98, 6.88, 19.83], [-0.96, 3.44, 20.86], [5.49, 6.88, 20.86], [1.51, 6.88, 22.02], [-3.02, 3.44, 22.03], [-0.0, 10.33, 22.07], [4.53, 6.88, 22.07], [0.95, 9.12, 22.08], [3.58, 8.09, 22.08], [0.95, 11.53, 22.07], [-2.46, 5.68, 22.08], [5.51, 6.88, 23.27], [-0.97, 3.43, 23.28], [2.1, 6.87, 24.23], [2.43, 10.35, 24.25], [-1.54, 3.43, 25.51], [0.03, 6.88, 25.51], [3.07, 6.88, 25.42], [1.46, 10.29, 25.45], [-2.02, 5.67, 25.53], [0.51, 11.5, 25.54], [4.04, 8.08, 25.45], [0.48, 9.1, 25.45], [2.47, 10.21, 26.61], [-4.01, 6.77, 26.7], [1.88, 9.65, 38.96], [-0.38, 10.51, 37.77], [1.13, 12.23, 36.42], [-0.39, 10.51, 35.05], [1.88, 9.65, 33.77], [-0.38, 10.52, 32.44], [1.88, 9.65, 31.08], [-0.37, 10.53, 29.7], [1.87, 9.67, 28.55], [-1.14, 6.21, 38.96], [-3.4, 7.07, 37.77], [-1.89, 8.79, 36.42], [-3.41, 7.07, 35.05], [-1.14, 6.21, 33.77], [-3.41, 7.07, 32.45], [-1.14, 6.21, 31.09], [-3.41, 7.07, 29.78], [-1.11, 6.17, 28.53], [1.13, 12.23, 38.96], [4.9, 6.21, 37.77], [0.37, 1.05, 36.42], [4.9, 6.21, 35.05], [1.12, 12.23, 33.77], [4.89, 6.21, 32.44], [1.13, 12.23, 31.07], [4.87, 6.2, 29.71], [1.09, 12.3, 28.5], [-1.89, 8.79, 38.96], [1.88, 2.77, 37.77], [3.39, 4.49, 36.42], [1.88, 2.77, 35.05], [-1.9, 8.79, 33.77], [1.89, 2.77, 32.45], [-1.89, 8.8, 31.06], [1.89, 2.75, 29.77], [-1.8, 8.71, 28.51], [0.37, 1.04, 38.96], [4.15, 8.79, 37.77], [-0.38, 3.63, 36.42], [4.14, 8.79, 35.05], [0.37, 1.05, 33.77], [4.14, 8.79, 32.45], [0.37, 1.04, 31.09], [4.15, 8.79, 29.74], [0.29, 1.12, 28.52], [3.39, 4.49, 38.96], [1.13, 5.35, 37.77], [2.64, 7.07, 36.42], [1.12, 5.35, 35.05], [3.39, 4.49, 33.77], [1.13, 5.36, 32.45], [3.39, 4.49, 31.06], [1.12, 5.34, 29.76], [3.4, 4.42, 28.5], [-0.38, 3.63, 38.96], [-2.65, 4.49, 37.77], [-1.14, 6.21, 36.42], [-2.65, 4.49, 35.05], [-0.39, 3.63, 33.77], [-2.66, 4.49, 32.45], [-0.38, 3.63, 31.11], [-2.64, 4.49, 29.75], [-0.4, 3.65, 28.54], [2.64, 7.07, 38.96], [0.37, 7.93, 37.77], [1.88, 9.65, 36.42], [0.37, 7.93, 35.05], [2.63, 7.07, 33.77], [0.38, 7.94, 32.45], [2.64, 7.07, 31.08], [0.39, 7.93, 29.73], [2.65, 7.07, 28.56]], "relaxed_positions_A": [[-0.99, 10.32, 7.12], [-0.52, 6.88, 7.12], [1.41, 6.88, 8.36], [-2.92, 10.32, 8.36], [0.02, 3.44, 8.24], [-1.53, 6.88, 8.24], [1.03, 2.25, 8.23], [-2.54, 8.07, 8.23], [1.02, 4.63, 8.23], [3.5, 5.69, 8.23], [-0.64, 6.88, 9.53], [-0.87, 10.32, 9.53], [2.04, 6.88, 10.54], [2.49, 3.44, 10.54], [-1.49, 10.32, 11.74], [6.02, 6.88, 11.74], [-3.03, 6.88, 11.74], [1.52, 3.44, 11.74], [3.97, 5.68, 11.75], [0.56, 4.65, 11.75], [-2.07, 8.09, 11.74], [0.56, 2.23, 11.74], [2.47, 3.44, 12.95], [2.06, 6.88, 12.95], [-0.96, 10.32, 13.98], [-0.55, 6.88, 13.98], [-4.53, 6.88, 15.19], [3.02, 3.44, 15.19], [0.0, 3.44, 15.19], [-1.51, 6.88, 15.19], [0.96, 2.24, 15.19], [-2.47, 8.09, 15.19], [0.96, 4.65, 15.19], [3.57, 5.68, 15.19], [-0.55, 6.88, 16.39], [-0.96, 10.32, 16.39], [-3.98, 6.88, 17.42], [2.47, 3.44, 17.42], [-1.51, 10.32, 18.63], [0.0, 0.0, 18.63], [-3.02, 6.88, 18.63], [1.51, 3.44, 18.63], [3.98, 5.68, 18.63], [0.55, 4.65, 18.63], [-2.06, 8.09, 18.63], [0.55, 2.24, 18.63], [2.47, 3.44, 19.83], [2.06, 6.88, 19.83], [-0.96, 10.32, 20.86], [-0.55, 6.88, 20.86], [-4.52, 6.88, 22.07], [3.02, 3.44, 22.06], [-0.01, 3.43, 22.08], [-1.5, 6.88, 22.08], [0.95, 2.23, 22.07], [-2.47, 8.09, 22.07], [0.95, 4.64, 22.09], [3.58, 5.67, 22.07], [-0.56, 6.9, 23.3], [-0.97, 10.33, 23.28], [-3.94, 6.89, 24.32], [2.45, 3.4, 24.3], [-1.56, 10.31, 25.53], [-6.0, 6.87, 25.52], [-3.03, 6.83, 25.57], [1.51, 3.47, 25.52], [4.03, 5.68, 25.45], [0.51, 4.64, 25.45], [-2.09, 8.06, 25.68], [0.57, 2.24, 25.6], [2.48, 3.59, 26.68], [2.09, 6.89, 26.6], [-0.99, 3.44, 7.12], [5.52, 6.88, 7.12], [-4.63, 6.88, 8.36], [-2.92, 3.44, 8.36], [0.02, 10.32, 8.24], [4.51, 6.88, 8.24], [1.03, 9.14, 8.23], [3.5, 8.07, 8.23], [1.02, 11.51, 8.23], [-2.54, 5.69, 8.23], [5.4, 6.88, 9.53], [-0.87, 3.44, 9.53], [-4.0, 6.88, 10.54], [2.49, 10.33, 10.54], [-1.49, 3.44, 11.74], [-0.02, 6.88, 11.74], [3.01, 6.88, 11.74], [1.52, 10.32, 11.74], [-2.07, 5.68, 11.75], [0.56, 11.53, 11.75], [3.97, 8.09, 11.74], [0.56, 9.12, 11.74], [2.47, 10.32, 12.95], [-3.98, 6.88, 12.95], [-0.96, 3.44, 13.98], [5.49, 6.88, 13.98], [1.51, 6.88, 15.19], [-3.02, 3.44, 15.19], [0.0, 10.32, 15.19], [4.53, 6.88, 15.19], [0.96, 9.12, 15.19], [3.57, 8.09, 15.19], [0.96, 11.53, 15.19], [-2.47, 5.68, 15.19], [5.49, 6.88, 16.39], [-0.96, 3.44, 16.39], [2.06, 6.88, 17.42], [2.47, 10.32, 17.42], [-1.51, 3.44, 18.63], [0.0, 6.88, 18.63], [3.02, 6.88, 18.63], [1.51, 10.32, 18.63], [-2.06, 5.68, 18.63], [0.55, 11.53, 18.63], [3.98, 8.09, 18.63], [0.55, 9.12, 18.63], [2.47, 10.32, 19.83], [-3.98, 6.88, 19.83], [-0.96, 3.44, 20.86], [5.49, 6.88, 20.86], [1.5, 6.88, 22.05], [-3.02, 3.44, 22.06], [-0.01, 10.32, 22.08], [4.54, 6.88, 22.07], [0.95, 9.12, 22.07], [3.58, 8.08, 22.07], [0.95, 11.53, 22.07], [-2.46, 5.68, 22.08], [5.51, 6.88, 23.28], [-0.97, 3.42, 23.29], [2.08, 6.86, 24.25], [2.44, 10.34, 24.26], [-1.54, 3.42, 25.58], [0.02, 6.86, 25.57], [3.07, 6.88, 25.42], [1.46, 10.28, 25.45], [-2.03, 5.66, 25.53], [0.51, 11.48, 25.52], [4.03, 8.07, 25.43], [0.48, 9.09, 25.43], [2.44, 10.19, 26.63], [-4.03, 6.71, 26.73], [1.89, 9.65, 38.97], [-0.37, 10.52, 37.78], [1.13, 12.24, 36.43], [-0.38, 10.52, 35.07], [1.88, 9.66, 33.78], [-0.38, 10.52, 32.45], [1.89, 9.66, 31.11], [-0.36, 10.54, 29.74], [1.85, 9.71, 28.58], [-1.13, 6.21, 38.97], [-3.39, 7.07, 37.78], [-1.89, 8.8, 36.43], [-3.4, 7.08, 35.07], [-1.14, 6.22, 33.78], [-3.4, 7.08, 32.47], [-1.14, 6.22, 31.12], [-3.4, 7.08, 29.82], [-1.11, 6.18, 28.55], [1.14, 12.24, 38.97], [4.91, 6.21, 37.78], [0.38, 1.05, 36.43], [4.9, 6.22, 35.07], [1.13, 12.24, 33.78], [4.9, 6.21, 32.45], [1.12, 12.25, 31.09], [4.87, 6.21, 29.75], [1.11, 12.34, 28.52], [-1.88, 8.79, 38.97], [1.89, 2.77, 37.78], [3.4, 4.5, 36.43], [1.88, 2.78, 35.07], [-1.89, 8.8, 33.78], [1.89, 2.78, 32.47], [-1.88, 8.8, 31.08], [1.88, 2.77, 29.81], [-1.82, 8.71, 28.53], [0.38, 1.05, 38.97], [4.16, 8.79, 37.78], [-0.38, 3.64, 36.43], [4.15, 8.8, 35.07], [0.37, 1.06, 33.78], [4.15, 8.79, 32.46], [0.37, 1.05, 31.11], [4.14, 8.81, 29.76], [0.3, 1.14, 28.54], [3.4, 4.49, 38.97], [1.14, 5.35, 37.78], [2.64, 7.08, 36.43], [1.13, 5.36, 35.07], [3.39, 4.5, 33.78], [1.13, 5.36, 32.47], [3.39, 4.49, 31.09], [1.13, 5.35, 29.77], [3.39, 4.41, 28.52], [-0.37, 3.63, 38.97], [-2.64, 4.49, 37.78], [-1.13, 6.22, 36.43], [-2.65, 4.5, 35.07], [-0.38, 3.64, 33.78], [-2.65, 4.5, 32.47], [-0.38, 3.64, 31.14], [-2.65, 4.5, 29.78], [-0.4, 3.65, 28.56], [2.64, 7.07, 38.97], [0.38, 7.93, 37.78], [1.89, 9.66, 36.43], [0.37, 7.94, 35.07], [2.64, 7.08, 33.78], [0.38, 7.95, 32.46], [2.63, 7.08, 31.11], [0.4, 7.93, 29.76], [2.66, 7.07, 28.58]], "largest_force_eV_per_A": 0.028}, "run_times": ["structure search with the learned potential PET-MAD and D3 (216 atoms): 601 s on 16 vCPUs (AMD EPYC).", "r²SCAN+rVV10 potentials and edges of a bulk crystal in our DFT code (12 atoms): 5 s on 16 vCPUs (AMD EPYC).", "HSE06 band edges of a bulk crystal in our DFT code (12 atoms): 36 s on 16 vCPUs (AMD EPYC).", "r²SCAN+rVV10 relaxation of a slab in our DFT code, 3 runs (72 to 216 atoms): 35 to 708 s each on 16 vCPUs (AMD EPYC, Intel Xeon).", "r²SCAN+rVV10 single point of a slab in our DFT code (216 atoms): 448 s on 60 vCPUs (Intel Xeon).", "r²SCAN+rVV10 single point of a slab in our DFT code, 2 runs (72 to 144 atoms): 112 to 129 s each on 16 vCPUs (AMD EPYC, Intel Xeon)."]}